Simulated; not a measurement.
{"formula": "NbVSe5", "space_group": "P2_1/m", "property": "orbital make-up of the electronic states", "method": {"name": "r²SCAN+rVV10, with Löwdin's projections of the states", "program": "our DFT code", "known_error": "In our tests on 61 crystals, our DFT code and VASP agreed within 0.05 eV on a centre and 1 point on a share nine times in ten, but another choice of orbitals often changes a share by 10 to 60% of itself, and typically moves a centre by 0.1 eV, or by 0.3 for an early metal's d and 0.7 for a metal's p."}, "notes": ["Our DFT code projects the states on free atoms' orbitals, made orthogonal by Löwdin's method, and our own script averages over energy, so counts and shares are approximate.", "A shell's centre is the mean energy of the middle 80% of its filled states, over all its element's atoms, and its marks are the means around their 10% and 90% points. Its count includes its share of the bonds, so a formally empty shell has one too.", "Energies are from the Fermi level, and states are counted down to −17 eV. A shell may have gaps between its marks, so its centre is a mean and needn't be a level. Weight in a distant band can pull a mark far out, and the centre too.", "Densities of states are of both spins, and are converged to about 5%, except beside narrow peaks and in dips. Those at the Fermi level are averaged over about 0.1 eV, so beside a steep edge they take in its tail.", "The rest of the states lies in shells that aren't named, such as most elements' outer s, or in no orbital, as between the atoms. Most metals' empty p shells aren't projected on, so their neighbours' counts and shares take in part of that weight.", "These states are calculated without spin–orbit coupling, which would split Se 4p.", "The remaining notes are on the crystal's structure and ground state.", "Without a U, r²SCAN+rVV10 can turn an insulating sulfide or selenide with moments into a metal, as r²SCAN did GaV₄S₈ in our tests, though most such metals had no gap in HSE06 either.", "r²SCAN+rVV10 can give a metal moments that are too large, or that the real one lacks, and can choose the wrong order."], "caution": "The crystal's structure or ground state is in some doubt; see the notes after the results.", "values": {"filled_shells": {"Nb 4d": {"electrons_per_atom": 4.0, "centre_eV": null, "lower_mark_eV": null, "upper_mark_eV": -1.1}, "V 3d": {"electrons_per_atom": 3.8, "centre_eV": -2.14, "lower_mark_eV": -5.2, "upper_mark_eV": -0.4}, "Se 4p": {"electrons_per_atom": 4.3, "centre_eV": -3.6, "lower_mark_eV": -5.9, "upper_mark_eV": -1.5}}, "states_at_the_fermi_level_per_eV_per_atom": 0.32, "mean_states_per_eV_per_atom_in_ranges_from_the_fermi_level": {"−1.5 to 0 eV": 0.38, "−0.3 to 0 eV": 0.33, "0 to 0.3 eV": 0.29, "0 to 1.5 eV": 0.52}, "shares_at_the_fermi_level_percent": {"V 3d": 51, "Se 4p": 25, "Nb 4d": 22, "the rest": 2}, "states_at_the_fermi_level_per_eV_per_atom_of_its_element": {"Nb 4d": 0.49, "V 3d": 1.14, "Se 4p": 0.11}}, "structure": {"cell": {"a": 9.221, "b": 3.509, "c": 10.412, "beta": 115.47}, "sites": [["Nb", "2e", 0.228, 0.25, 0.137], ["V", "2e", 0.9356, 0.25, 0.5945], ["Se", "2e", 0.2662, 0.25, 0.4119], ["Se", "2e", 0.5345, 0.25, 0.7423], ["Se", "2e", 0.6629, 0.25, -0.0076], ["Se", "2e", 0.8466, 0.25, 0.3388], ["Se", "2e", 0.9857, 0.25, 0.8637]], "relaxed_in": "r²SCAN+rVV10", "starting_structure": "a guess, made by putting other elements into another crystal's structure, and relaxing or resizing it with learned potentials"}, "ground_state": {"method": "r²SCAN+rVV10", "program": "our DFT code", "energy_above_hull_meV_per_atom": 0, "magnetic_order": "ferromagnetic", "kind_of_order_is_decided_in_this_method": false}, "notes_on_the_results": {"notes": ["Part of Nb 4d lies far down, among the s bands, which pull its lower mark down to −9.5 eV, and can pull its centre too, which comes out at −3.58 eV, so neither is given as a value.", "Within 1.5 eV of the Fermi level the density of states, per eV and atom and averaged over about 0.1 eV, is highest (0.94) at the upper end of that range. Within 1.5 eV of the Fermi level it is lowest (0.16) at +0.30 eV.", "The remaining notes are on the crystal's structure and ground state.", "The magnetic order is undecided, since the lowest states are too close to rank with confidence."]}, "run_times": {"this_property": ["Our DFT code, r²SCAN+rVV10 single point with density of states (14 atoms, 200 k-points, 1,064-point k-mesh for the density of states, spin-polarised): 2.6 min on 16 vCPUs (AMD EPYC)."]}}